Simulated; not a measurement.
{"material": "amorphous Sb₂₃Si₆Se₇₁", "family": "chalcogenide glasses", "design": {"Ge": 0, "As": 0, "Sb": 23, "Si": 6, "Ga": 0, "chalcogens": {"Se": 100}}, "nominal_atomic_percent": {"Sb": 23, "Si": 6, "Se": 71.0}, "method": "One small cell of this glass. Two learned potentials were used, both NEPs fitted to r²SCAN-D3. The second is the first, fitted further with 1,739 structures of Sb with S, Se or Te. The second quenched this cell from the melt, at the density of its own larger glasses. The first's quench, which is also among the runs, only gave the glass's own record its density. r²SCAN-D3 in the DFT code relaxed the atoms without spin, with the volume held, and HSE06 was run on the result. A gap lies between a cell's highest filled and lowest empty levels at Γ. The gap without tail states leaves about four orbitals per hundred atoms out of each band. The formation energy is from the elements' crystals, with no correction. The quench is many orders of magnitude faster than any real melt's, and the glass has no hydrogen or pores, so a deposited film may be denser or lighter. This composition may crystallise or unmix when it is really melted. The potentials' structures are approximate, which can leave the gaps a little too narrow, and the second's haven't been compared with measurements. No glass with Sb and without Ge was compared with measurements.", "check_against_measurements": "None of these values has been checked against measurements.", "atoms_in_the_cell": {"Sb": 18, "Se": 56, "Si": 5}, "shows_crystalline_order": false, "formation_energy_ev_per_atom": -0.171, "r2scan_gap_ev": null, "r2scan_gap_without_tail_states_ev": 1.688, "hse06_gap_ev": null, "hse06_gap_without_tail_states_ev": 2.21, "relaxation": {"converged": true, "largest_force_left_ev_per_angstrom": 0.049}, "structure_from_the_learned_potential": {"cubic_cell_side_angstrom": 13.465, "positions_angstrom": {"Sb": [[11.811, 13.3, 5.768], [2.846, 6.798, 13.079], [3.357, 0.146, 12.608], [4.474, 0.389, 8.448], [5.054, 3.776, 0.862], [11.267, 8.24, 10.84], [4.127, 10.806, 5.849], [1.382, 11.001, 1.067], [7.253, 0.448, 10.97], [11.221, 1.061, 10.973], [1.185, 3.445, 1.191], [5.427, 5.154, 10.551], [0.668, 13.419, 8.945], [2.597, 10.175, 10.973], [10.762, 4.561, 5.983], [13.23, 7.162, 7.673], [10.732, 6.786, 0.936], [2.702, 5.702, 3.724]], "Se": [[0.629, 0.822, 6.501], [9.034, 9.633, 8.648], [12.672, 7.688, 12.96], [9.199, 6.442, 5.111], [10.742, 10.493, 1.392], [3.959, 1.764, 6.25], [6.253, 12.349, 5.819], [9.059, 2.031, 11.927], [5.433, 9.199, 7.456], [6.023, 5.511, 6.987], [8.244, 4.286, 2.207], [9.179, 5.075, 9.013], [0.851, 5.944, 1.833], [2.91, 3.095, 3.092], [0.917, 4.797, 5.669], [2.591, 1.591, 9.808], [7.409, 10.116, 10.319], [1.462, 8.809, 6.4], [8.879, 13.309, 7.973], [5.774, 4.722, 4.778], [2.958, 3.703, 12.677], [8.776, 7.255, 12.612], [2.244, 11.425, 8.524], [11.942, 4.072, 3.687], [7.506, 6.606, 9.583], [11.936, 11.283, 7.433], [6.861, 4.57, 12.577], [13.084, 11.848, 3.981], [8.397, 0.542, 3.227], [11.302, 5.75, 9.873], [4.474, 9.418, 3.654], [8.352, 9.621, 12.419], [3.24, 9.333, 0.338], [3.193, 12.751, 1.631], [0.808, 11.778, 12.069], [10.41, 1.098, 2.15], [10.559, 1.471, 8.461], [2.392, 4.467, 7.459], [6.262, 2.149, 9.253], [8.843, 2.85, 5.635], [9.499, 10.629, 4.711], [1.049, 8.538, 4.12], [5.259, 0.66, 4.624], [13.361, 9.0, 9.507], [7.496, 12.306, 1.862], [10.674, 11.977, 11.0], [5.782, 1.068, 13.106], [4.679, 11.698, 11.405], [1.511, 5.864, 9.133], [11.075, 4.27, 0.181], [6.514, 8.377, 4.13], [4.666, 6.379, 1.479], [4.66, 7.517, 11.293], [12.168, 8.188, 4.08], [7.526, 8.714, 2.042], [4.349, 7.154, 7.034]], "Si": [[10.161, 11.624, 8.817], [8.029, 4.613, 4.439], [10.357, 3.408, 2.205], [11.463, 10.328, 3.568], [8.773, 10.559, 2.564]]}}, "structure_relaxed_by_dft": {"cubic_cell_side_angstrom": 13.465, "positions_angstrom": {"Sb": [[11.856, 13.424, 5.691], [2.905, 7.018, 13.149], [3.39, 0.186, 12.595], [4.652, 0.564, 8.396], [5.139, 3.841, 0.886], [11.045, 7.676, 10.651], [4.048, 10.783, 5.749], [1.148, 10.973, 0.847], [7.17, 0.351, 11.292], [11.146, 1.033, 10.999], [1.243, 3.376, 1.234], [5.438, 5.42, 10.589], [0.675, 0.205, 8.83], [2.614, 10.336, 10.658], [10.796, 3.995, 5.975], [13.12, 7.375, 7.358], [10.764, 6.649, 0.887], [2.656, 5.671, 3.774]], "Se": [[0.647, 1.055, 6.385], [9.031, 9.695, 8.479], [12.569, 7.562, 12.733], [9.434, 6.129, 5.372], [10.782, 10.586, 1.356], [4.776, 2.147, 6.338], [6.247, 12.191, 5.621], [9.055, 1.891, 12.16], [4.974, 9.375, 7.806], [6.278, 5.965, 6.934], [8.356, 4.354, 2.179], [9.066, 4.532, 9.361], [0.837, 5.879, 1.905], [2.849, 3.069, 3.212], [0.625, 5.075, 5.637], [2.652, 1.731, 9.585], [7.567, 9.808, 10.374], [1.323, 9.183, 6.325], [8.783, 13.39, 8.042], [5.871, 5.125, 4.551], [3.053, 3.704, 12.768], [8.574, 7.139, 12.868], [2.143, 11.582, 8.394], [11.933, 3.818, 3.613], [7.629, 6.417, 9.391], [12.001, 11.44, 7.407], [6.865, 4.446, 12.498], [13.238, 11.992, 3.963], [8.159, 0.52, 3.001], [11.363, 5.343, 9.37], [4.644, 9.033, 3.946], [8.778, 9.506, 12.341], [3.217, 9.503, 0.51], [2.8, 12.821, 1.583], [0.798, 11.79, 11.844], [10.336, 0.961, 2.141], [10.478, 1.5, 8.48], [1.837, 4.344, 7.501], [6.243, 2.162, 9.675], [8.595, 2.646, 5.519], [9.691, 10.818, 4.683], [1.2, 8.562, 4.056], [5.047, 0.492, 4.639], [13.008, 8.939, 9.513], [7.365, 12.119, 1.777], [10.635, 11.967, 10.924], [5.765, 0.982, 13.426], [4.69, 11.717, 11.408], [1.179, 6.121, 9.013], [11.219, 4.148, 0.116], [6.886, 8.717, 4.586], [4.566, 6.392, 1.596], [4.95, 7.73, 11.606], [12.332, 8.301, 3.803], [7.832, 8.488, 2.443], [4.336, 7.104, 7.513]], "Si": [[10.149, 11.679, 8.71], [8.035, 4.573, 4.447], [10.369, 3.262, 2.065], [11.624, 10.492, 3.494], [8.818, 10.559, 2.571]]}}, "notes_on_the_results": {"why_null": "Values of r2scan_gap_ev and hse06_gap_ev that aren't known to be sound are left out."}, "run_times": ["the first learned potential's quench at 0.5 K/ps in LAMMPS, 4 melts to a run, 4 runs (400 atoms): 6,261 to 7,313 s each on 4 vCPUs (AMD EPYC).", "the second learned potential's quench at 0.5 K/ps in LAMMPS, 16 melts to a run: 4,612 s on 16 vCPUs (Intel Xeon).", "the second learned potential's quench of small cells in LAMMPS, 6 cells to a run: 125 s on 8 vCPUs (AMD EPYC).", "r²SCAN-D3 relaxation of the atoms in the DFT code, 6 cells to a run: 480 s on 16 vCPUs (Intel Xeon).", "HSE06 single point, 6 cells to a run: 160 s on 16 vCPUs (Intel Xeon).", "r²SCAN-D3 single point, 6 cells to a run: 150 s on 16 vCPUs (Intel Xeon)."]}